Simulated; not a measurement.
{"material": "F-43m InP(110) on Pnma LaScO₃(001)", "family": "junctions of semiconductors and insulators", "design": {"substrate": "LaScO3", "film": "InP", "fit": 1}, "method": "One abrupt interface between two stoichiometric slabs in vacuum, at 0 K, with the film strained to the substrate. Indices are on the axes of each space group's standard setting. Each crystal was relaxed beforehand in r²SCAN+rVV10 in VASP. The learned potential PET-MAD ranked its faces and endings, and with D3 chose the arrangement, and but for magnetic metals and some other magnets set the film's thinning and inner displacements and each slab's far face, which DFT holds as they are. r²SCAN+rVV10 in our DFT code (PAW, 480 eV, dipole correction) relaxed up to 6 Å on each side of the interface, and the same atoms of each slab alone, for up to three pairs of endings. The values are those of the pair with the highest work of separation less the cost of its two cuts, which is the potential's less what the bare slabs gain in DFT. Band edges are those of the unstrained bulk crystals in HSE06, plus any spin–orbit shift from r²SCAN in VASP, lined up by the atoms' potentials in each slab's middle, and followed to the interface along any field there.", "check_against_measurements": {"summary": "The valence offsets were compared with published measurements on 103 pairs, whatever face was measured, and the conduction offsets on 40, many of them derived from measured gaps. They were 0.91 and 0.93 eV off (root mean square). Half of the valence offsets were within 0.38 eV, but 19 missed by over 1 eV, and the worst by 3.9 eV. Sorted afterwards, those with a face that is said to be made neutral by a partly filled plane, or with a warning of a field, did no better than predicting no change, and those with a gap of over 6 eV were about 1.2 eV off. The work and the dipole are unchecked. About a fifth of the library was added after this comparison: most of its magnets, ordered alloys and semimetals, every crystal of over 24 atoms, and those with Pr, Nd or a noble gas.", "properties": {"valence offset": {"bar": "missed, with a mean error in a change of 0.92 eV, against a bar of 0.35 and 1.76 for predicting no change", "least_change_taken_as_resolved": "0.95 eV"}, "conduction offset": {"bar": "missed, with a mean error in a change of 0.70 eV, against a bar of 0.35 and 1.42 for predicting no change", "least_change_taken_as_resolved": "0.95 eV"}}}, "known_limit": "Our DFT code often warns that a k-mesh, which is shifted off Γ, lacks the crystal's symmetry. For 107 bulk crystals with that warning, the HSE06 gaps were within 0.1 eV of VASP's. Its effect on the slabs is untested.", "warnings": ["Nothing tests how far the two crystals would react in time, or whether this interface could be grown. Other faces, endings or oxygen contents can give very different values."], "substrate": {"formula": "LaScO3", "space_group": "Pnma", "lattice_lengths_A": [5.786, 8.083, 5.672], "face": "(001)", "cells_in_the_ending": 1, "outer_planes_before_relaxing": "O₂, O at 0.6 Å, La₂Sc₂ at 1.2 Å, O at 1.7 Å", "on_the_relaxed_bare_face": "each element's outermost atom lies at a depth of 0.0 Å for O, 0.6 Å for La and 0.9 Å for Sc", "hse06_gap_eV": 5.84, "r2scan_rvv10_gap_without_spin_orbit_coupling_eV": 4.51, "spin_orbit_coupling_included": true, "bare_ionisation_energy_eV": 6.61, "bare_electron_affinity_eV": 0.77}, "film": {"formula": "InP", "space_group": "F-43m", "lattice_lengths_A": [5.886, 5.886, 5.886], "face": "(110)", "cells_in_the_ending": 1, "outer_planes_before_relaxing": "InP, InP at 2.1 Å", "on_the_relaxed_bare_face": "each element's outermost atom lies at a depth of 0.0 Å for P and 0.7 Å for In", "note": "The lattice lengths are the unstrained crystal's, and the bare levels the strained film's.", "hse06_gap_eV": 1.38, "r2scan_rvv10_gap_without_spin_orbit_coupling_eV": 1.06, "spin_orbit_coupling_included": true, "bare_ionisation_energy_eV": 5.55, "bare_electron_affinity_eV": 4.17}, "fit": "2 cells of InP(110) on 1 of LaScO₃(001), with [001] along [100], in 46.8 Å² and 114 atoms; the film is strained by −1.7% and −2.9% in the plane and +1.8% along its normal", "values": {"valence_offset_eV": 2.34, "conduction_offset_eV": -2.11, "work_of_separation_J_per_m2": 1.27, "shortest_distance_across_A": 2.15, "interface_dipole_eV": 1.28, "alignment": "straddling (type I), with the lower conduction edge in InP and the higher valence edge in InP"}, "standard_errors": {}, "definitions": {"valence_offset_eV": "The film's valence edge less the substrate's.", "conduction_offset_eV": "The film's conduction edge less the substrate's.", "work_of_separation_J_per_m2": "The energy to part the interface into two relaxed slabs, with the film still strained.", "shortest_distance_across_A": "The shortest distance between an atom of the substrate and one of the film.", "interface_dipole_eV": "How far joining raises the film's levels against the substrate's, from where a common vacuum level puts them."}, "search": ["the learned potential PET-MAD, with D3's dispersion, relaxed 32 placings of 2 pairs of endings, and has a work of separation of 1.32 J/m² for this one", "LaScO₃ ends, before relaxing and in one cell of its face, in O₂, O at 0.6 Å, La₂Sc₂ at 1.2 Å, O at 1.7 Å", "InP ends, before relaxing and in one cell of its face, in InP, InP at 2.1 Å"], "other_endings": ["in the same DFT with LaScO₃ ending in O, O at 0.5 Å, O at 1.1 Å, La₂Sc₂ at 1.7 Å (the cut goes through a plane of O₂, and leaves it partly filled, with O), which ranks 0.53 J/m² behind: valence offset +2.48 eV, conduction offset −1.97 eV, dipole +1.01 eV and work of separation 0.83 J/m², with a bare ionisation energy of 7.02 eV for LaScO₃ and In–O nearest across (its joined cell's furthest atom, of O, moved 1.20 Å; less sure, for a rearranged joined cell and a rearranged bare slab)"], "bonding": "shortest distance across 2.15 Å (In–O, the film's atom first); contacts within 1.17 times their covalent radii and 0.7 Å of both atoms' shortest: In–O 4.3 per nm² at 2.15 Å, P–La 4.3 per nm² at 3.04–3.05 Å", "structure": {"cell_A": [[5.786, 0.0, 0.0], [0.0, 8.083, 0.0], [0.0, 0.0, 56.0]], "symbols": "O O O La Sc Sc La O O O O O O La Sc Sc La O O O O O O La Sc Sc La O O O O O O La Sc Sc La O O O O O O La Sc Sc La O O O O O O La Sc Sc La O O O O O O La Sc Sc La O O O In P In P In P In P In P In P In P In P In P In P In P In P In P In P In P In P In P In P In P In P In P In P", "substrate_atoms": 70, "positions_from_the_learned_potential_A": [[2.02, 3.92, 6.99], [2.03, 0.13, 7.0], [0.11, 6.06, 7.44], [3.05, 2.03, 7.81], [0.2, 8.04, 7.9], [0.2, 4.09, 7.9], [2.76, 6.07, 7.74], [5.53, 2.02, 8.04], [4.12, 4.44, 9.0], [4.12, 7.68, 9.01], [1.12, 4.36, 9.63], [1.13, 7.76, 9.63], [2.67, 2.02, 10.11], [5.51, 6.06, 10.58], [2.92, 8.08, 10.67], [2.92, 4.04, 10.67], [0.25, 2.02, 10.73], [3.1, 6.06, 11.23], [4.59, 3.58, 11.84], [4.59, 0.46, 11.84], [1.71, 3.61, 12.34], [1.71, 0.43, 12.34], [0.19, 6.06, 12.93], [3.15, 2.02, 13.44], [0.0, 0.0, 13.5], [0.0, 4.04, 13.5], [2.64, 6.06, 13.56], [5.6, 2.02, 14.06], [4.07, 4.47, 14.65], [4.07, 7.66, 14.65], [1.18, 4.47, 15.18], [1.18, 7.66, 15.18], [2.71, 2.02, 15.77], [5.53, 6.06, 16.27], [2.89, 0.0, 16.33], [2.89, 4.04, 16.33], [0.25, 2.02, 16.4], [3.08, 6.06, 16.9], [4.61, 3.61, 17.49], [4.61, 0.43, 17.49], [1.71, 3.61, 18.01], [1.71, 0.43, 18.01], [0.19, 6.06, 18.61], [3.15, 2.02, 19.11], [0.0, 0.0, 19.17], [0.0, 4.04, 19.17], [2.64, 6.06, 19.23], [5.6, 2.02, 19.73], [4.07, 4.47, 20.33], [4.07, 7.66, 20.33], [1.2, 4.44, 20.84], [1.2, 7.68, 20.83], [2.72, 2.02, 21.54], [5.54, 6.06, 21.94], [2.89, 8.07, 21.98], [2.89, 4.05, 21.98], [0.24, 2.03, 22.12], [3.05, 6.06, 22.46], [4.71, 3.85, 23.04], [4.71, 0.19, 23.04], [1.8, 3.73, 23.78], [1.81, 0.31, 23.78], [0.25, 6.06, 24.34], [3.15, 2.02, 24.81], [5.74, 0.0, 24.78], [5.74, 4.04, 24.78], [2.79, 6.06, 24.75], [5.53, 2.02, 24.78], [3.98, 4.22, 25.83], [3.99, 7.9, 25.82], [2.85, 4.04, 48.33], [1.58, 6.06, 49.01], [0.37, 6.06, 46.73], [4.66, 4.04, 46.61], [3.25, 4.04, 44.49], [1.74, 6.06, 44.56], [0.38, 6.05, 42.41], [4.67, 4.03, 42.41], [3.27, 4.03, 40.3], [1.78, 6.06, 40.3], [0.38, 6.05, 38.18], [4.67, 4.03, 38.18], [3.27, 4.03, 36.06], [1.78, 6.06, 36.06], [0.38, 6.05, 33.94], [4.67, 4.03, 33.94], [3.26, 4.02, 31.84], [1.79, 6.06, 31.84], [0.37, 6.06, 29.73], [4.68, 4.03, 29.75], [3.12, 4.1, 27.79], [1.53, 6.06, 27.51], [2.85, 8.08, 48.33], [1.58, 2.02, 49.01], [0.37, 2.02, 46.73], [4.66, 8.08, 46.61], [3.25, 8.08, 44.49], [1.74, 2.02, 44.56], [0.38, 2.01, 42.41], [4.67, 8.08, 42.41], [3.27, 8.08, 40.3], [1.78, 2.01, 40.3], [0.38, 2.01, 38.18], [4.67, 8.08, 38.18], [3.27, 8.08, 36.06], [1.78, 2.01, 36.06], [0.38, 2.01, 33.94], [4.67, 8.08, 33.94], [3.26, 0.01, 31.84], [1.75, 2.01, 31.81], [0.4, 2.02, 29.64], [4.68, 8.08, 29.74], [3.12, 8.02, 27.79], [1.69, 2.01, 27.47]], "relaxed_positions_A": [[2.02, 3.92, 6.99], [2.03, 0.13, 7.0], [0.11, 6.06, 7.44], [3.05, 2.03, 7.81], [0.2, 8.04, 7.9], [0.2, 4.09, 7.9], [2.76, 6.07, 7.74], [5.53, 2.02, 8.04], [4.12, 4.44, 9.0], [4.12, 7.68, 9.01], [1.12, 4.36, 9.63], [1.13, 7.76, 9.63], [2.67, 2.02, 10.11], [5.51, 6.06, 10.58], [2.92, 8.08, 10.67], [2.92, 4.04, 10.67], [0.25, 2.02, 10.73], [3.1, 6.06, 11.23], [4.59, 3.58, 11.84], [4.59, 0.46, 11.84], [1.71, 3.61, 12.34], [1.71, 0.43, 12.34], [0.19, 6.06, 12.93], [3.15, 2.02, 13.44], [0.0, 0.0, 13.5], [0.0, 4.04, 13.5], [2.64, 6.06, 13.56], [5.6, 2.02, 14.06], [4.07, 4.47, 14.65], [4.07, 7.66, 14.65], [1.18, 4.47, 15.18], [1.18, 7.66, 15.18], [2.71, 2.02, 15.77], [5.53, 6.06, 16.27], [2.89, 0.0, 16.33], [2.89, 4.04, 16.33], [0.25, 2.02, 16.4], [3.08, 6.06, 16.9], [4.61, 3.61, 17.49], [4.61, 0.43, 17.49], [1.71, 3.61, 18.01], [1.71, 0.43, 18.01], [0.19, 6.06, 18.61], [3.15, 2.02, 19.11], [0.0, 0.0, 19.17], [0.0, 4.04, 19.17], [2.64, 6.06, 19.23], [5.6, 2.02, 19.73], [4.07, 4.47, 20.33], [4.07, 7.66, 20.33], [1.2, 4.43, 20.83], [1.2, 7.7, 20.83], [2.75, 2.02, 21.56], [5.55, 6.06, 21.95], [2.9, 8.07, 21.98], [2.9, 4.05, 21.98], [0.24, 2.02, 22.14], [3.02, 6.06, 22.45], [4.71, 3.86, 23.05], [4.71, 0.18, 23.05], [1.81, 3.75, 23.79], [1.81, 0.29, 23.79], [0.22, 6.06, 24.34], [3.18, 2.02, 24.8], [5.76, -0.0, 24.8], [5.76, 4.04, 24.8], [2.83, 6.06, 24.75], [5.56, 2.02, 24.75], [4.0, 4.21, 25.84], [4.0, 7.91, 25.84], [2.84, 4.04, 48.34], [1.57, 6.06, 49.02], [0.37, 6.06, 46.74], [4.66, 4.04, 46.63], [3.24, 4.04, 44.51], [1.74, 6.06, 44.57], [0.37, 6.06, 42.43], [4.66, 4.04, 42.43], [3.27, 4.04, 40.31], [1.77, 6.06, 40.31], [0.37, 6.06, 38.19], [4.66, 4.04, 38.19], [3.27, 4.04, 36.07], [1.77, 6.06, 36.07], [0.37, 6.06, 33.96], [4.66, 4.04, 33.96], [3.26, 4.02, 31.85], [1.78, 6.06, 31.84], [0.37, 6.06, 29.73], [4.67, 4.03, 29.75], [3.1, 4.09, 27.79], [1.5, 6.06, 27.48], [2.84, 8.08, 48.34], [1.57, 2.02, 49.02], [0.37, 2.02, 46.74], [4.66, 8.08, 46.63], [3.24, 8.08, 44.51], [1.74, 2.02, 44.57], [0.37, 2.01, 42.43], [4.66, 8.08, 42.43], [3.27, 8.08, 40.31], [1.77, 2.02, 40.31], [0.37, 2.01, 38.19], [4.66, 8.08, 38.19], [3.27, 8.08, 36.07], [1.77, 2.02, 36.07], [0.37, 2.01, 33.96], [4.66, 8.08, 33.96], [3.26, 0.01, 31.85], [1.74, 2.02, 31.81], [0.4, 2.02, 29.64], [4.67, 8.08, 29.75], [3.1, 8.02, 27.79], [1.66, 2.02, 27.45]], "largest_force_eV_per_A": 0.07}, "run_times": ["structure search with the learned potential PET-MAD and D3 (114 atoms): 269 s on 16 vCPUs (AMD EPYC).", "r²SCAN+rVV10 potentials and edges of a bulk crystal in our DFT code, 2 runs (2 to 20 atoms): 11 to 13 s each on 16 vCPUs (AMD EPYC, Intel Xeon).", "HSE06 band edges of a bulk crystal in our DFT code (20 atoms): 10 s on 60 vCPUs (AMD EPYC).", "HSE06 band edges of a bulk crystal in our DFT code (2 atoms): 19 s on 16 vCPUs (Intel Xeon).", "r²SCAN+rVV10 relaxation of a slab in our DFT code, 5 runs (44 to 114 atoms): 52 to 290 s each on 16 vCPUs (AMD EPYC, Intel Xeon).", "r²SCAN+rVV10 single point of a slab in our DFT code, 5 runs (44 to 114 atoms): 40 to 226 s each on 16 vCPUs (AMD EPYC, Intel Xeon)."]}